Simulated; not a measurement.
{"title": "K dissolved in Ta₂AlC", "series": ["Guests in Ta₂AlC, on the Al site", "Guests in Ta₂AlC, on the Ta site", "K in conducting carbides, on a metal's site"], "method": "Plane-wave PAW DFT in our DFT code, in a neutral periodic cell of the ideal crystal, of fixed size, at 0 K, with no zero-point energy or spin–orbit coupling. The learned potential PET-OMat-S 1.0 proposed starting structures, and gives none of the values. r²SCAN relaxed them with quicker settings: a 2×2×2 k-mesh, a smearing of 0.2 eV, coarser grids, larger cores for a host's late metals, and plane waves that fade out around 390 eV. r²SCAN's energies are single points at those structures, on a 6×6×5 mesh (interpolated from a coarser one) with that cutoff at 390 eV and a search for lower electronic and magnetic states, and are extrapolated from a smearing of 0.1 eV to none. PBEsol, RPBE and optB86b-vdW gave single points on the coarse mesh, with spin only where r²SCAN has moments and with those structures stretched to each one's own lattice, and take r²SCAN's correction for the mesh. Tantalum has 13 valence electrons.", "definitions": "A solution energy is that of putting one guest atom in the crystal, and is positive where that costs energy. The guest comes from body-centred cubic K. A removed host atom joins its own pure element (body-centred cubic Ta; face-centred cubic Al; diamond), so energies for different sites aren't for one equilibrium. A relaxation volume is by how much the defect would swell the crystal at a fixed shape (which the bulk modulus also assumes), from the cell's pressure. The strain energy is roughly what that swelling would take off the solution energy, and hasn't been taken off.", "known_errors": "These solution energies haven't been checked against measurements. In tests, a final mesh 1.6 times as dense moved 9 solution energies by 0.03 eV on average (0.9% of their size, and 0.06 eV at most). Cells of twice the size moved 15 solution energies by 0.05 eV on average (1.4% of their size, and 0.19 eV at most). VASP in our DFT code's place moved 9 solution energies by 0.01 eV on average (0.3% of their size, and 0.03 eV at most).", "host": {"name": "Ta₂AlC", "structure": "layered MAX phase", "space_group": "P6_3/mmc (194)", "r²SCAN lattice constants, Å": [3.076, 3.076, 13.93], "r²SCAN bulk modulus, GPa": 205, "supercell": "128 sites, at least 12.3 Å from their images", "formation energy, eV per atom": {"r²SCAN": -0.62, "PBEsol": -0.58, "RPBE": -0.56, "optB86b-vdW": -0.57}}, "sites": {"on the Ta site": {"solution energy, eV": {"against pure Ta": {"r²SCAN": 5.89, "PBEsol": 5.84, "RPBE": 5.86, "optB86b-vdW": 5.53}}, "agreement": "r²SCAN, PBEsol, RPBE and optB86b-vdW put it from 5.53 to 5.89 eV, a spread of 6% of r²SCAN's value.", "in r²SCAN": {"guest's nearest atoms' distances, Å": {"C": [2.53, 2.53, 2.53], "Al": [2.81, 2.81, 2.82], "Ta": [3.15, 3.15, 3.15, 3.15, 3.15, 3.15]}, "guest's moment, μB": 0.0, "relaxation volume, Å³": 13.4, "those distances in the perfect crystal, Å": {"C": [2.18, 2.18, 2.18]}, "guest's distance from the site, Å": 0.45, "largest move of a host atom, Å": 0.36, "strain energy of the fixed cell, eV": 0.06, "atoms around the guest (x y z from it, Å)": "C 1.60 0.93 -1.72; C -1.60 0.93 -1.72; C 0.00 -1.84 -1.73; Al -1.84 -1.06 1.84; Al 1.84 -1.06 1.84; Al 0.00 2.13 1.84; Ta 1.57 2.68 -0.49; Ta -1.57 2.68 -0.49; Ta 1.53 -2.70 -0.50; Ta -1.53 -2.70 -0.50; Ta 3.11 0.02 -0.50; Ta -3.11 0.02 -0.50; Ta 1.51 -0.86 -2.93; Ta -1.51 -0.86 -2.93; Ta 0.00 1.76 -2.92"}}, "on the Al site": {"solution energy, eV": {"against pure Al": {"r²SCAN": 5.89, "PBEsol": 5.55, "RPBE": 5.83, "optB86b-vdW": 5.44}}, "agreement": "r²SCAN, PBEsol, RPBE and optB86b-vdW put it from 5.44 to 5.89 eV, a spread of 8% of r²SCAN's value.", "in r²SCAN": {"guest's nearest atoms' distances, Å": {"Ta": [2.94, 2.94, 2.94, 2.94, 2.95, 2.95], "Al": [3.12, 3.12, 3.12, 3.12, 3.12, 3.12]}, "guest's moment, μB": 0.0, "relaxation volume, Å³": 12.2, "those distances in the perfect crystal, Å": {"Ta": [2.85, 2.85, 2.85, 2.85, 2.85, 2.85], "Al": [3.08, 3.08, 3.08, 3.08, 3.08, 3.08]}, "guest's distance from the site, Å": 0.0, "largest move of a host atom, Å": 0.1, "strain energy of the fixed cell, eV": 0.05, "atoms around the guest (x y z from it, Å)": "Ta 1.59 0.91 -2.30; Ta -1.59 0.91 -2.30; Ta 1.59 0.91 2.30; Ta -1.59 0.91 2.30; Ta 0.00 -1.84 -2.30; Ta 0.00 -1.84 2.30; Al 3.12 0.06 0.00; Al -3.12 0.06 0.00; Al -1.51 -2.73 0.00; Al 1.51 -2.73 0.00; Al 1.61 2.68 0.00; Al -1.61 2.68 0.00"}}}, "run_times": ["r²SCAN relaxation of the perfect supercell, in our DFT code (128 atoms): 80 s on 16 vCPUs (AMD EPYC).", "r²SCAN single points at the full cutoff, on the fine mesh with a search for lower electronic states, and on the coarse mesh, in our DFT code (128 atoms): 468 s on 32 vCPUs (AMD EPYC).", "single points in PBEsol, RPBE, optB86b-vdW, in our DFT code (128 atoms): 204 s on 8 vCPUs (AMD EPYC).", "relaxations of a reference crystal or molecule in each functional, in our DFT code, 10 runs (1 to 8 atoms): 4 to 43 s each on 8 vCPUs (AMD EPYC, Intel Xeon).", "a search for single sites' forms with the learned potential PET-OMat-S 1.0, which only proposes structures, 2 runs (128 atoms): 62 to 89 s each on 4 vCPUs (AMD EPYC).", "r²SCAN relaxations of one site, in our DFT code, 2 runs (128 atoms): 131 to 180 s each on 8 vCPUs (AMD EPYC 9755).", "r²SCAN single points at the full cutoff, on the fine mesh with a search for lower electronic states, and on the coarse mesh, in our DFT code, 2 runs (128 atoms): 37 to 43 s each on one H100.", "single points in PBEsol, RPBE, optB86b-vdW, in our DFT code, 2 runs (128 atoms): 10 to 20 s each on one H100."]}